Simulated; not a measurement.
{"formula": "Eu4Mg3H14", "space_group": "P-62m", "property": "magnetic ground state among collinear orders", "method": {"name": "r²SCAN", "program": "dft", "known_error": "On compounds whose moments are Eu's in our tests, it told rightly whether a magnet has a net moment or is an antiferromagnet in 40 of 65, gave a net moment to 25 of the 51 antiferromagnets, and gave moments to all 6 that have no magnetic order. Its competing phases and elements may have used any of our builds. Put on one zero, their energies agreed within 0.13 meV per atom in nine of ten, but about one magnetic run in fifty ended in another state."}, "notes": ["The moments are spins alone, and a site's is that within a sphere whose radius is about 0.4 of its atom's shortest bond.", "A label such as Eu1 counts that element's sites, in the structure's order.", "r²SCAN can make the volume of a compound of divalent Eu 5% too small.", "r²SCAN puts europium's filled 4f states too high, so the real gap may be much wider than r²SCAN's."], "caution": "Some of these results are doubtful; see the notes after them.", "values": {"magnetic_order": "ferromagnetic", "kind_of_order_is_decided_in_this_method": true, "net_moment_μB_per_formula_unit": 28.0, "magnetisation_T": 1.31, "site_moments_μB": {"Eu1": 6.64, "Eu2": 6.59}, "list_of_orders": [{"order": "parallel spins", "energy_meV_per_magnetic_atom": 0}, {"order": "spins opposed in none of the Eu2–Eu2 pairs at 3.33 Å, all at 3.67 Å, none of the Eu1–Eu1 pairs at 3.70 Å and none of the Eu1–Eu2 pairs at 4.06 Å", "energy_meV_per_magnetic_atom": 3.4}, {"order": "spins opposed in none of the Eu2–Eu2 pairs at 3.33 Å, all at 3.67 Å, none of the Eu1–Eu1 pairs at 3.70 Å and all of the Eu1–Eu2 pairs at 4.06 Å", "energy_meV_per_magnetic_atom": 6.0}, {"order": "spins opposed in all of the Eu2–Eu2 pairs at 3.33 Å, all at 3.67 Å, none of the Eu1–Eu1 pairs at 3.70 Å and half of the Eu1–Eu2 pairs at 4.06 Å", "energy_meV_per_magnetic_atom": 6.8}]}, "structure": {"cell": {"a": 6.406, "c": 7.007}, "sites": [["Eu", "2c", "1/3", "2/3", 0], ["Eu", "2e", 0, 0, 0.2379], ["Mg", "3g", 0.4564, 0, 0.5], ["H", "2d", "1/3", "2/3", 0.5], ["H", "3f", 0.7354, 0, 0], ["H", "3g", 0.7659, 0, 0.5], ["H", "6i", 0.3884, 0, 0.2306]], "relaxed_in": "r²SCAN", "starting_structure": "a guess, made by putting other elements into another crystal's structure, and relaxing or resizing it with learned potentials"}, "ground_state": {"method": "r²SCAN", "program": "dft", "energy_above_hull_meV_per_atom": 3}, "notes_on_the_results": {"notes": ["By their coarse meshes of k-points, the list's energies can be several meV off.", "This is the lowest state found from 17 collinear starts. The list's distances and energies, per Eu, are from rougher runs with fewer k-points, on the structure relaxed from parallel spins. With the full k-points, and relaxed only where that promised a gain, the best other state lies 3.4 meV per Eu higher. The list leaves out further states, from +7.1 up."]}}